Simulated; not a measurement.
{"formula": "Ti8PdZn3", "space_group": "P4/mmm", "property": "Bader charges", "method": {"name": "r²SCAN, with Bader's analysis of the density", "program": "our DFT code", "known_error": "In our tests on over 100 crystals, our DFT code's and VASP's mean charges of an element differed by 0.01 e in the median, and by about 0.3 e at most, in perchlorates, where our DFT code's match a calculation with all the electrons."}, "notes": ["A Bader charge is not an oxidation state: in a salt it's usually smaller, and in an alloy it also counts how the atoms share the space.", "Our own script averages the atoms' charges, and gives any maximum of the density on a bond between two like atoms of a non-metal or metalloid to those atoms.", "Electrons between the atoms, as in an electride, count as an atom's unless the density has a maximum there."], "caution": "Some of these results are doubtful; see the notes after them.", "structure": {"cell": {"a": 3.044, "c": 20.775}, "sites": [["Ti", "2g", 0, 0, 0.1672], ["Ti", "2g", 0, 0, 0.3308], ["Ti", "2h", 0.5, 0.5, 0.0816], ["Ti", "2h", 0.5, 0.5, 0.4177], ["Pd", "1a", 0, 0, 0], ["Zn", "1b", 0, 0, 0.5], ["Zn", "2h", 0.5, 0.5, 0.2487]], "relaxed_in": "r²SCAN", "starting_structure": "a guess, made by putting other elements into another crystal's structure, and relaxing or resizing it with learned potentials"}, "values": {"mean_charges_e": {"Ti": null, "Pd": -1.46, "Zn": -1.13}, "mean_basin_volumes_Å3": {"Ti": 13.4, "Pd": 21.5, "Zn": 19.5}, "electrons_outside_the_atoms_per_formula_unit": null}, "ground_state": {"method": "r²SCAN", "program": "our DFT code", "energy_above_hull_meV_per_atom": 0, "magnetic_order": "none"}, "notes_on_the_results": {"notes": ["The density has maxima away from the nuclei, whose 1.18 electrons per formula unit belong to no atom.", "Some are so faint that a small change of the density could remove them. Ti has +0.75 e with them and about +0.61 without, so its charge is not settled.", "The basins leave out 3% of the cell, where the density is under 0.001 electrons per bohr³ or belongs to no atom."]}, "run_times": {"this_property": ["Our DFT code, r²SCAN single point with Bader charges (12 atoms, 512 k-points): 60 s on 4 vCPUs (AMD EPYC)."]}}